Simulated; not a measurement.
{"material": "I4₁/amd HfSiO₄(110) on P4₂/mnm NiF₂(100)", "family": "junctions of semiconductors and insulators", "design": {"substrate": "NiF2", "film": "HfSiO4", "fit": 1}, "method": "One abrupt interface between two stoichiometric slabs in vacuum, at 0 K, with the film strained to the substrate. Indices are on the axes of each space group's standard setting. Each crystal was relaxed beforehand in r²SCAN+rVV10 in VASP. The learned potential PET-MAD ranked its faces and endings, and with D3 chose the arrangement, and but for magnetic metals and some other magnets set the film's thinning and inner displacements and each slab's far face, which DFT holds as they are. r²SCAN+rVV10 in our DFT code (PAW, 480 eV, dipole correction) relaxed up to 6 Å on each side of the interface, and the same atoms of each slab alone, for up to three pairs of endings. The values are those of the pair with the highest work of separation less the cost of its two cuts, which is the potential's less what the bare slabs gain in DFT. Band edges are those of the unstrained bulk crystals in HSE06, plus any spin–orbit shift from r²SCAN in VASP, lined up by the atoms' potentials in each slab's middle, and followed to the interface along any field there.", "check_against_measurements": {"summary": "The valence offsets were compared with published measurements on 103 pairs, whatever face was measured, and the conduction offsets on 40, many of them derived from measured gaps. They were 0.91 and 0.93 eV off (root mean square). Half of the valence offsets were within 0.38 eV, but 19 missed by over 1 eV, and the worst by 3.9 eV. Sorted afterwards, those with a face that is said to be made neutral by a partly filled plane, or with a warning of a field, did no better than predicting no change, and those with a gap of over 6 eV were about 1.2 eV off. The work and the dipole are unchecked. About a fifth of the library was added after this comparison: most of its magnets, ordered alloys and semimetals, every crystal of over 24 atoms, and those with Pr, Nd or a noble gas.", "properties": {"valence offset": {"bar": "missed, with a mean error in a change of 0.92 eV, against a bar of 0.35 and 1.76 for predicting no change", "least_change_taken_as_resolved": "0.95 eV"}, "conduction offset": {"bar": "missed, with a mean error in a change of 0.70 eV, against a bar of 0.35 and 1.42 for predicting no change", "least_change_taken_as_resolved": "0.95 eV"}}}, "warnings": ["HSE06 can miss a magnet's gap by over 1 eV. It makes those of iron(III)'s and chromium(III)'s oxides too wide, and those of manganese(II)'s compounds too narrow.", "Nothing tests how far the two crystals would react in time, or whether this interface could be grown. Other faces, endings or oxygen contents can give very different values."], "caution": "Some of these results are doubtful; see the notes after them.", "substrate": {"formula": "NiF2", "space_group": "P4_2/mnm", "lattice_lengths_A": [4.618, 4.618, 3.058], "face": "(100)", "cells_in_the_ending": 1, "outer_planes_before_relaxing": "F, Ni at 0.9 Å, F at 1.8 Å, F at 2.3 Å", "on_the_relaxed_bare_face": "each element's outermost atom lies at a depth of 0.0 Å for F and 1.0 Å for Ni", "space_group_note": "The group is that without the spins. The cell was relaxed in a magnetic order of lower symmetry.", "hse06_gap_eV": 5.99, "r2scan_rvv10_gap_without_spin_orbit_coupling_eV": 3.04, "spin_orbit_coupling_included": false, "bare_ionisation_energy_eV": 9.46, "bare_electron_affinity_eV": 3.47}, "film": {"formula": "HfSiO4", "space_group": "I4_1/amd", "lattice_lengths_A": [6.557, 6.557, 5.963], "face": "(110)", "cells_in_the_ending": 1, "outer_planes_before_relaxing": "O₂, HfSi at 0.9 Å, O₂ at 1.7 Å, O₂ at 2.3 Å", "on_the_relaxed_bare_face": "each element's outermost atom lies at a depth of 0.0 Å for O, 0.8 Å for Si and 1.0 Å for Hf", "note": "The lattice lengths are the unstrained crystal's, and the bare levels the strained film's.", "hse06_gap_eV": 7.29, "r2scan_rvv10_gap_without_spin_orbit_coupling_eV": 6.06, "spin_orbit_coupling_included": true, "bare_ionisation_energy_eV": 9.39, "bare_electron_affinity_eV": 2.1}, "fit": "1 cell of HfSiO₄(110) on 2 of NiF₂(100), with [1-11] along [01-1], in 28.2 Å² and 96 atoms; the film is strained by +2.6% and −0.4% in the plane and −0.9% along its normal", "values": {"valence_offset_eV": 0.16, "conduction_offset_eV": 1.46, "work_of_separation_J_per_m2": 2.16, "shortest_distance_across_A": 2.0, "interface_dipole_eV": 0.09, "alignment": "staggered (type II), with the lower conduction edge in NiF₂ and the higher valence edge in HfSiO₄"}, "standard_errors": {}, "definitions": {"valence_offset_eV": "The film's valence edge less the substrate's.", "conduction_offset_eV": "The film's conduction edge less the substrate's.", "work_of_separation_J_per_m2": "The energy to part the interface into two relaxed slabs, with the film still strained.", "shortest_distance_across_A": "The shortest distance between an atom of the substrate and one of the film.", "interface_dipole_eV": "How far joining raises the film's levels against the substrate's, from where a common vacuum level puts them."}, "search": ["the learned potential PET-MAD, with D3's dispersion, relaxed 32 placings, and has a work of separation of 2.12 J/m² for this one", "NiF₂ ends, before relaxing and in one cell of its face, in F, Ni at 0.9 Å, F at 1.8 Å, F at 2.3 Å", "HfSiO₄ ends, before relaxing and in one cell of its face, in O₂, HfSi at 0.9 Å, O₂ at 1.7 Å, O₂ at 2.3 Å", "the potential has no spin, and was given Mg in place of Ni"], "other_endings": [], "bonding": "shortest distance across 2.00 Å (Hf–F, the film's atom first); contacts within 1.17 times their covalent radii and 0.7 Å of both atoms' shortest: Hf–F 7.1 per nm² at 2.00–2.10 Å, O–Ni 7.1 per nm² at 2.01–2.02 Å", "magnetism": ["bulk NiF₂ is antiferromagnetic, with 1.7 µB on Ni, which came lowest from 7 collinear starts in VASP's r²SCAN before it was relaxed, by 14 meV for each magnetic atom; longer and non-collinear orders weren't tried, and the real crystal's may differ", "in our DFT code's spheres, which differ from VASP's, its magnetic atoms nearest the interface have 1.7 µB on Ni, against 1.7 µB on Ni at the bare face; inside the slab they have 1.7 µB on Ni", "NiF₂'s cells are counted as magnetic ones, and its slab's moments needn't cancel", "with spins started as in the bulk, the joined cell has 0.0 µB, and its parts 0.0"], "moments_of_the_structures_atoms_bohr_magnetons": [-0.09, -1.67, -0.02, 0.02, 1.69, 0.04, -0.04, -1.7, -0.04, 0.04, 1.7, 0.04, -0.04, -1.7, -0.04, 0.04, 1.7, 0.03, -0.04, -1.7, -0.05, 0.04, 1.66, 0.06, -0.09, -1.67, -0.02, 0.02, 1.69, 0.04, -0.04, -1.7, -0.04, 0.04, 1.7, 0.04, -0.04, -1.7, -0.04, 0.04, 1.7, 0.04, -0.03, -1.7, -0.03, 0.04, 1.71, 0.03, -0.0, 0.0, -0.0, 0.0, 0.0, 0.0, -0.0, 0.0, -0.0, 0.0, 0.0, 0.0, -0.0, 0.0, -0.0, 0.0, 0.0, 0.0, -0.0, 0.0, -0.0, -0.0, 0.0, 0.0, -0.0, 0.0, 0.0, 0.0, 0.0, 0.0, 0.0, 0.0, 0.0, 0.0, 0.0, 0.0, 0.0, 0.0, 0.0, 0.0, 0.0, 0.0, 0.0, 0.0, 0.0, 0.0, 0.04, 0.04], "structure": {"cell_A": [[3.058, 4.618, 0.0], [-3.058, 4.618, 0.0], [0.0, 0.0, 50.4]], "symbols": "F Ni F F Ni F F Ni F F Ni F F Ni F F Ni F F Ni F F Ni F F Ni F F Ni F F Ni F F Ni F F Ni F F Ni F F Ni F F Ni F O O Hf Si O O O O Hf Si O O O O Hf Si O O O O Hf Si O O O O Hf Si O O O O Hf Si O O O O Hf Si O O O O Hf Si O O", "substrate_atoms": 48, "positions_from_the_learned_potential_A": [[-0.0, 1.66, 6.92], [-1.53, 6.87, 7.9], [-0.0, 3.32, 8.75], [-1.53, 5.56, 9.34], [-0.0, 4.62, 10.22], [1.53, 3.7, 11.11], [0.0, 1.39, 11.62], [1.53, 2.31, 12.51], [0.0, 3.22, 13.42], [-1.53, 5.53, 13.91], [-0.0, 4.62, 14.82], [1.53, 3.71, 15.73], [-0.0, 1.4, 16.22], [1.53, 2.31, 17.13], [0.0, 3.22, 18.04], [-1.53, 5.53, 18.53], [0.0, 4.62, 19.44], [1.52, 3.71, 20.35], [-0.01, 1.39, 20.83], [-1.53, 6.9, 21.72], [0.03, 3.13, 22.72], [-1.47, 5.35, 22.99], [2.97, 4.7, 23.76], [1.65, 3.83, 24.93], [-0.0, 6.28, 6.92], [1.53, 6.87, 7.9], [-0.0, 7.94, 8.75], [1.53, 5.56, 9.34], [3.06, 4.62, 10.22], [-1.53, 3.7, 11.11], [0.0, 6.01, 11.62], [-1.53, 2.31, 12.51], [-0.0, 7.84, 13.42], [1.53, 5.53, 13.91], [-0.0, 9.24, 14.82], [-1.53, 3.71, 15.73], [-0.0, 6.02, 16.22], [-1.53, 2.31, 17.13], [-0.0, 7.84, 18.04], [1.53, 5.53, 18.53], [0.0, 0.0, 19.44], [-1.52, 3.73, 20.35], [0.01, 6.06, 20.77], [-1.52, 2.33, 21.72], [-0.01, 7.79, 22.63], [1.42, 5.54, 23.08], [-0.06, 4.71, 24.28], [-2.42, 5.56, 25.26], [1.37, 4.21, 43.48], [-2.08, 5.36, 43.48], [-0.35, 4.79, 42.45], [2.71, 4.79, 42.69], [1.71, 5.76, 41.73], [-2.42, 3.82, 41.73], [-0.79, 6.22, 41.08], [0.08, 3.36, 41.08], [1.17, 7.1, 40.25], [1.18, 2.48, 40.23], [-0.8, 7.95, 39.38], [0.09, 1.63, 39.38], [-1.44, 3.93, 38.79], [0.73, 5.65, 38.79], [2.7, 4.79, 37.93], [-0.36, 4.79, 37.93], [-1.47, 5.6, 37.07], [0.76, 3.97, 37.07], [-0.77, 1.66, 36.51], [0.06, 7.91, 36.51], [1.17, 2.48, 35.65], [1.17, 7.1, 35.65], [-0.81, 3.36, 34.8], [0.1, 6.21, 34.79], [1.63, 3.9, 34.19], [-2.34, 5.67, 34.19], [-0.35, 4.79, 33.34], [2.7, 4.79, 33.34], [1.58, 5.6, 32.47], [-2.29, 3.97, 32.48], [-0.77, 6.28, 31.91], [0.06, 3.29, 31.92], [1.17, 7.1, 31.05], [1.17, 2.48, 31.05], [-0.8, 7.96, 30.19], [0.09, 1.61, 30.2], [-1.44, 3.92, 29.59], [0.73, 5.64, 29.61], [2.7, 4.8, 28.73], [-0.35, 4.78, 28.75], [-1.45, 5.66, 27.92], [0.75, 3.96, 27.87], [-0.8, 1.67, 27.33], [0.07, 7.98, 27.25], [1.19, 2.46, 26.5], [1.18, 7.1, 26.38], [-0.77, 3.29, 25.52], [0.06, 6.25, 25.57]], "relaxed_positions_A": [[-0.0, 1.66, 6.92], [-1.53, 6.87, 7.9], [-0.0, 3.32, 8.75], [-1.53, 5.56, 9.34], [-0.0, 4.62, 10.22], [1.53, 3.7, 11.11], [0.0, 1.39, 11.62], [1.53, 2.31, 12.51], [0.0, 3.22, 13.42], [-1.53, 5.53, 13.91], [0.0, 4.62, 14.82], [1.53, 3.71, 15.73], [0.0, 1.4, 16.22], [1.53, 2.31, 17.13], [0.0, 3.22, 18.04], [-1.53, 5.53, 18.53], [0.0, 4.62, 19.44], [1.52, 3.72, 20.36], [-0.0, 1.39, 20.82], [-1.54, 6.9, 21.73], [0.03, 3.16, 22.75], [-1.45, 5.38, 23.02], [3.08, 4.59, 23.85], [1.66, 3.8, 24.98], [-0.0, 6.28, 6.92], [1.53, 6.87, 7.9], [-0.0, 7.94, 8.75], [1.53, 5.56, 9.34], [3.06, 4.62, 10.22], [-1.53, 3.7, 11.11], [0.0, 6.01, 11.62], [-1.53, 2.31, 12.51], [0.0, 7.84, 13.42], [1.53, 5.53, 13.91], [0.0, 9.24, 14.82], [-1.53, 3.71, 15.73], [0.0, 6.02, 16.22], [-1.53, 2.31, 17.13], [0.0, 7.84, 18.04], [1.53, 5.53, 18.53], [0.0, 0.0, 19.44], [-1.52, 3.72, 20.36], [0.01, 6.06, 20.78], [-1.5, 2.31, 21.74], [-0.01, 7.77, 22.62], [1.5, 5.51, 23.11], [-0.01, 4.69, 24.27], [-2.51, 5.67, 25.28], [1.36, 4.22, 43.48], [-2.09, 5.37, 43.49], [-0.36, 4.8, 42.46], [2.69, 4.8, 42.7], [1.7, 5.77, 41.74], [-2.43, 3.83, 41.73], [-0.8, 6.23, 41.09], [0.07, 3.37, 41.09], [1.16, 7.11, 40.26], [1.16, 2.49, 40.24], [-0.81, 7.96, 39.39], [0.08, 1.64, 39.39], [-1.45, 3.94, 38.8], [0.72, 5.66, 38.8], [2.69, 4.8, 37.94], [-0.37, 4.8, 37.94], [-1.48, 5.61, 37.08], [0.75, 3.98, 37.08], [-0.78, 1.67, 36.51], [0.04, 7.92, 36.52], [1.16, 2.49, 35.65], [1.16, 7.11, 35.65], [-0.82, 3.37, 34.8], [0.09, 6.22, 34.8], [1.62, 3.91, 34.2], [-2.35, 5.68, 34.2], [-0.37, 4.8, 33.35], [2.69, 4.8, 33.35], [1.57, 5.61, 32.48], [-2.31, 3.98, 32.49], [-0.78, 6.29, 31.92], [0.04, 3.3, 31.92], [1.16, 7.11, 31.06], [1.16, 2.49, 31.06], [-0.82, 7.97, 30.19], [0.08, 1.62, 30.21], [-1.45, 3.92, 29.6], [0.72, 5.65, 29.63], [2.68, 4.81, 28.74], [-0.37, 4.79, 28.77], [-1.47, 5.66, 27.94], [0.74, 3.97, 27.89], [-0.82, 1.7, 27.35], [0.06, 7.98, 27.26], [1.18, 2.48, 26.54], [1.16, 7.11, 26.38], [-0.81, 3.35, 25.53], [0.04, 6.24, 25.57]], "largest_force_eV_per_A": 0.06}, "notes_on_the_results": {"warnings": ["The joined cell has rearranged, moving an atom of F in NiF₂ by 2.2 Å, and another search could end elsewhere.", "The crystals have begun to react or mix, and the values include that. These atoms have lost at least half of their shortest bonds to their own crystal, and are bonded to the other: 1 F of NiF₂ (from Ni to Hf)."]}, "run_times": ["structure search with the learned potential PET-MAD and D3 (96 atoms): 302 s on 16 vCPUs (AMD EPYC).", "r²SCAN+rVV10 potentials and edges of a bulk crystal in our DFT code, 2 runs (6 to 12 atoms): 6 to 7 s each on 16 vCPUs (AMD EPYC).", "HSE06 band edges of a bulk crystal in our DFT code, 2 runs (6 to 12 atoms): 16 to 29 s each on 16 vCPUs (Intel Xeon).", "r²SCAN+rVV10 relaxation of a slab in our DFT code, 3 runs (48 to 96 atoms): 89 to 1,198 s each on 16 vCPUs (AMD EPYC, Intel Xeon).", "r²SCAN+rVV10 single point of a slab in our DFT code, 3 runs (48 to 96 atoms): 57 to 275 s each on 16 vCPUs (Intel Xeon)."]}